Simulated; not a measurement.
{"formula": "TeS2", "space_group": "C2", "property": "effective masses", "method": {"name": "r²SCAN+rVV10 without spin–orbit coupling or phonons, as the bare bands' conductivity masses, averaged over each edge's carriers at 300 K", "program": "The DFT code and BoltzTraP2 26.3.1", "known_error": "In our tests against HSE06 with spin–orbit coupling, r²SCAN's mean masses were 8% off for the electrons of 12 semiconductors and 13% off for the holes of nine, which were mostly too light."}, "notes": ["A carrier's mass is the harmonic mean over directions.", "The distance to the next band is the least at one k-point, among the states within 0.1 eV of the edge.", "Spin–orbit coupling on its heavy atoms can change the masses markedly.", "Coordinates of k are in the reciprocal axes of the conventional cell.", "The remaining notes are on the crystal's structure and ground state.", "The gap in r²SCAN+rVV10 is typically 20 to 30% too narrow, by our tests."], "values": {"electron_mass_mₑ": 0.88, "electron_masses_by_direction_mₑ": {"along b": 0.46, "at 18° from c": 1.4, "at 18° from the normal to the bc plane": 1.8}, "electron_density_of_states_mass_mₑ": 1.4, "effective_density_of_conduction_states_at_300_K_per_cm3": 4.2e+19, "conduction_bottom_at": "near k = (0.1, 0, 0.43)", "distance_to_the_next_conduction_band_eV": 0.26, "hole_mass_mₑ": 0.48, "hole_masses_by_direction_mₑ": {"at 10° from the normal to the ab plane": 0.28, "along b": 0.52, "at 10° from a": 1.2}, "hole_density_of_states_mass_mₑ": 2.0, "effective_density_of_valence_states_at_300_K_per_cm3": 6.9e+19, "valence_top_at": "near k = (0.62, 0.42, 0.45)", "distance_to_the_next_valence_band_eV": 0.93}, "structure": {"cell": {"a": 7.885, "b": 4.171, "c": 4.919, "beta": 89.94}, "sites": [["Te", "2a", 0, 0, 0], ["S", "4c", 0.097, 0.6262, 0.6438]], "relaxed_in": "r²SCAN+rVV10", "starting_structure": "a guess, made by putting other elements into another crystal's structure, and relaxing or resizing it with learned potentials"}, "ground_state": {"method": "r²SCAN+rVV10", "program": "dft", "energy_above_hull_meV_per_atom": 52, "magnetic_order": "none"}, "run_times": {"this_property": ["r²SCAN+rVV10 single point with band energies, 6 runs (3 atoms, 120 k-points): from 4 s (bands at 2 k-points) to 11 s (bands at 286 k-points) on 4 vCPUs (AMD EPYC), summing to 52 s.", "BoltzTraP2, band interpolation and Boltzmann transport (3 atoms, 3 bands, 686 irreducible k-points): 12 s on 4 vCPUs (AMD EPYC).", "Together these used 4.3 vCPU-minutes."]}}